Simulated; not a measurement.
{"formula": "Ga2(SeO3)3", "space_group": "P6_3/m", "property": "lattice thermal conductivity", "of": {"temperature_K": 300}, "method": {"name": "the phonons' Boltzmann equation with three-phonon, four-phonon and isotope scattering, and wave-like tunnelling between branches, on forces from r²SCAN", "program": "The DFT code, phono3py 4.13 and FourPhonon 1.3, with our own scripts for the force constants", "known_error": "In our test of r²SCAN near 300 K on 44 crystals that are bonded in three dimensions, it lay typically 13% above single crystals' measured values and 50% above polycrystals', and one in ten was off by a factor of 2."}, "notes": ["The crystal is taken as perfectly ordered, and any mixing of its elements on one kind of site, as in a solid solution, would usually lower the conductivity, and greatly if their masses differ widely.", "The conductivity is a mean over directions, for the perfect lattice as it is at 0 K, whether or not that survives to this temperature.", "The force constants were fitted to the forces in 50 randomly displaced supercells, with Born charges found by perturbation theory with r²SCAN.", "The strongest bonds set the cubic forces' share, which says little of a loosely held atom.", "The carriers' medians are weighted by the heat that each mode carries, and that of the free path needn't be the product of the other two. These medians follow whichever modes still carry the heat, so more scattering can raise them.", "Branches are counted from the lowest at each wavevector.", "The phonons' mesh has 175 wavevectors, and a listed mode's share of the heat is that of all its equivalent wavevectors together. The modes nearest Γ also stand for the longer waves that the mesh misses, so their shares, and those of the lowest frequencies, depend on the mesh.", "Tunnelling between branches is in the conductivity, and is left out of the shares of the heat and of the medians.", "An element's sites are numbered in the order in which the structure lists them.", "Wavevectors q are in the reciprocal axes of the conventional cell.", "The remaining notes are on the crystal's structure and ground state.", "The gap in r²SCAN is typically 20 to 30% too narrow, by our tests."], "values": {"conductivity_W_per_m_K": 5.3, "conductivity_by_axis_W_per_m_K": {"a": 4.2, "b": 4.2, "c": 7.5}, "isotopically_pure_conductivity_W_per_m_K": 5.4, "conductivity_in_100_nm_grains_W_per_m_K": 3.0, "conductivity_by_axis_within_one_100_nm_grain_W_per_m_K": {"a": 2.2, "b": 2.2, "c": 4.6}, "frequency_below_which_heat_is_carried_in_100_nm_grains_cm-1": {"50%": 57, "90%": 166}, "percent_of_heat_by_the_lowest_three_branches_in_100_nm_grains": 71, "lattice_thermal_diffusivity_mm2_per_s": 3.1, "isochoric_heat_capacity_MJ_per_m3_K": 1.73, "heat_carriers": {"median_free_path_nm": 64, "median_speed_km_per_s": 2.8, "median_lifetime_ps": 22, "percent_of_heat_capacity_that_carries_half_the_heat": 0.68}, "frequency_below_which_heat_is_carried_cm-1": {"50%": 41, "90%": 115}, "percent_of_heat_by_frequency_cm-1": {"0 to 20": 6, "20 to 40": 35, "40 to 60": 29, "60 to 80": 11, "80 to 100": 5, "100 to 120": 4, "120 to 140": 2, "140 to 160": 1, "160 to 180": 1, "over 180": 5}, "percent_of_heat_by_branch": {"1": 24, "2": 27, "3": 33, "4": 2, "5": 1, "6": 1, "7 to 84": 13}, "modes_that_carry_the_most_heat": [{"branch": 2, "at": "q = (1/5, 0, 1/7)", "equivalent_wavevectors": 12, "frequency_cm-1": 34, "speed_km_per_s": 3.1, "lifetime_ps": 71, "percent_of_heat": 12.4}, {"branch": 3, "at": "q = (1/5, 0, 0)", "equivalent_wavevectors": 6, "frequency_cm-1": 39, "speed_km_per_s": 4.3, "lifetime_ps": 51, "percent_of_heat": 10.7}, {"branch": 3, "at": "q = (0, 0, 1/7)", "equivalent_wavevectors": 2, "frequency_cm-1": 41, "speed_km_per_s": 6.2, "lifetime_ps": 72, "percent_of_heat": 7.6}, {"branch": 3, "at": "q = (1/5, 0, 1/7)", "equivalent_wavevectors": 12, "frequency_cm-1": 52, "speed_km_per_s": 4.8, "lifetime_ps": 14, "percent_of_heat": 5.7}, {"branch": 1, "at": "q = (1/5, 0, 0)", "equivalent_wavevectors": 6, "frequency_cm-1": 16, "speed_km_per_s": 1.5, "lifetime_ps": 180, "percent_of_heat": 4.5}, {"branch": 1, "at": "q = (1/5, 0, 1/7)", "equivalent_wavevectors": 12, "frequency_cm-1": 24, "speed_km_per_s": 2.3, "lifetime_ps": 34, "percent_of_heat": 3.5}, {"branch": 1, "at": "q = (1/5, 1/5, 0)", "equivalent_wavevectors": 6, "frequency_cm-1": 32, "speed_km_per_s": 2.2, "lifetime_ps": 56, "percent_of_heat": 2.1}, {"branch": 1, "at": "q = (2/5, 1/5, 1/7)", "equivalent_wavevectors": 12, "frequency_cm-1": 44, "speed_km_per_s": 2.8, "lifetime_ps": 20, "percent_of_heat": 2.0}], "heat_capacity_weighted_anharmonic_linewidth_percent_of_frequency": 2.1, "cubic_forces_at_classical_thermal_displacements_percent_of_harmonic": 14, "four_phonon_percent_of_heat_carrying_phonons_scattering": 7, "tunnelling_percent_of_conductivity": 6}, "structure": {"cell": {"a": 8.782, "c": 7.409}, "sites": [["Ga", "4f", "1/3", "2/3", 0.0577], ["Se", "6h", 0.513, 0.0477, 0.25], ["O", "6h", 0.1598, 0.6569, 0.25], ["O", "12i", 0.141, 0.4824, 0.576]], "relaxed_in": "r²SCAN", "starting_structure": "a guess, made by putting other elements into another crystal's structure, and relaxing or resizing it with learned potentials"}, "ground_state": {"method": "r²SCAN", "program": "dft", "energy_above_hull_meV_per_atom": 0, "magnetic_order": "none"}, "notes_on_the_results": {"notes": ["The conductivity would be 7% higher without four-phonon scattering, and 1% lower in the relaxation-time approximation.", "Our own correction for the longest sound waves, which phono3py's mesh samples poorly, gives 18% of the conductivity.", "The grains' walls are taken to scatter every phonon. The conductivity in grains includes 0.33 W/(m K) of tunnelling, which was calculated again with the walls' scattering added to the modes' widths. The values by axis within one grain include tunnelling.", "Tunnelling isn't calculated again for the mean values without four-phonon scattering and with one isotope of each element, but is held at 0.33 W/(m K).", "By the fitted force constants, the lowest optical mode at Γ is 81 cm⁻¹, moving the atoms mostly perpendicular to c, with 69% of its kinetic energy on Se and 30% on O (22% on O2); and the lowest mode of the waves that double the cell, at M, is 25 cm⁻¹, moving the atoms mostly perpendicular to c, with 44% of its kinetic energy on Se, 28% on Ga and 28% on O (18% on O2). Under 40 cm⁻¹ the fit can be off by tens of cm⁻¹, and can hide a weak instability. A mode can be low because its atoms are heavy, so these shares needn't show which atom is held most loosely.", "A separate calculation of its harmonic spectrum, by frozen waves, found no imaginary mode at its own wavevectors."]}, "run_times": {"this_property": ["Drawing of randomly displaced supercells: 3 s on 4 vCPUs (AMD EPYC).", "r²SCAN single point, 54 runs: from 10 s (84 atoms, 4 k-points) to 46 s (112 atoms, 4 k-points) on 16 vCPUs, summing to 22 min.", "r²SCAN DFPT permittivity and Born charges with their ground state (28 atoms, 3×3×3 k-mesh, further k-points of its own for the field's response): 26 s on 16 vCPUs (AMD EPYC).", "phono3py and FourPhonon, phonon Boltzmann transport with three-phonon scattering and randomly sampled four-phonon processes, after a fit of force constants to given forces (28 atoms, 175 three-phonon q-points): 3.9 min on 16 vCPUs (AMD EPYC).", "Together these used 6.9 vCPU-hours."]}}